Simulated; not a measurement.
{"material": "Pm-3m HoTl(100) on I-4 Cu₂ZnGeTe₄(001)", "family": "metals on semiconductors and insulators", "design": {"substrate": "Cu2ZnGeTe4", "film": "HoTl", "fit": 1}, "method": "One abrupt interface between two stoichiometric slabs in vacuum, at 0 K, with the film strained to the substrate. Indices are on the axes of each space group's standard setting. Each crystal was relaxed beforehand in r²SCAN+rVV10 in VASP. The learned potential PET-MAD ranked its faces and endings, and with D3 chose the arrangement, and but for magnetic metals and some other magnets set the film's thinning and inner displacements and each slab's far face, which DFT holds as they are. r²SCAN+rVV10 in our DFT code (PAW, 480 eV, dipole correction) relaxed up to 6 Å on each side of the interface, and the same atoms of each slab alone, for up to three pairs of endings. The values are those of the pair with the highest work of separation less the cost of its two cuts, which is the potential's less what the bare slabs gain in DFT. Band edges are those of the unstrained bulk crystals in HSE06, plus any spin–orbit shift from r²SCAN in VASP, lined up by the atoms' potentials in each slab's middle, and followed to the interface along any field there.", "check_against_measurements": {"summary": "The barriers were compared with published measurements on 249 pairs, whatever face was measured and with a pair's two barriers related by its measured gap, and were 0.45 eV off for electrons and 0.53 for holes (root mean square), with the largest misses on wide gaps. Their differences between two substrates under one metal beat predicting none, though for electrons only narrowly without the gaps of over 5 eV, but those between two metals on one substrate didn't: they were 0.44 eV off against 0.38, though 70% of those measured at 0.2 eV or more had the right sign. The works were compared with those of 62 pairs, mostly from liquid drops on ceramics or glass and then raised by 28% (the median by which the solid metals' calculated surface energies exceed their liquids' measured surface tensions), and were 0.76 J/m² too high on average, most of all on nitrides, SiC and diamond, and their differences were worse than predicting none (1.04 against 0.54 J/m²). The dipole is unchecked. Where two metals' barriers were calculated to differ by 0.65 eV or more, the measured difference was typically a third of that, so a ranking of metals is the calculation's, and may not hold in real contacts. The 25 electron barriers that were calculated at 0.6 eV or less, with 1.5 eV or more for holes, were 0.5 eV too low on average. About a fifth of the library was added after this comparison: most of its magnets, ordered alloys and semimetals, every crystal of over 24 atoms, and those with Pr, Nd or a noble gas. Eleven electron barriers with those metals, seven of them Cr's, were then 0.77 eV off, or 0.43 without Cr on BN, which was 2.2 eV too low. Three more were stopped unfinished.", "properties": {"electron barrier": {"bar": "missed, with an error in a change of substrate of 0.63 eV, against a bar of 0.40 and 1.31 for predicting no change", "least_change_taken_as_resolved": "0.65 eV"}, "hole barrier": {"bar": "missed, with an error in a change of substrate of 0.80 eV, against a bar of 0.40 and 1.71 for predicting no change", "least_change_taken_as_resolved": "0.8 eV"}}, "failed": {"a barrier's change between two metals on one substrate": "an error of 0.44 eV, against a bar of 0.40 and 0.38 for predicting no change", "work of separation": "an error in a change of 1.04 J/m², against a bar of 0.45 and 0.54 for predicting no change"}}, "warnings": ["Spin–orbit coupling may close or invert Cu₂ZnGeTe₄'s gap, which these edges don't allow for, so they may be out by a few tenths of an eV.", "The 4f electrons of Ho are held in the core, as for a trivalent atom, by pslibrary's PAW files with an added f projector that was set by agreement with VASP.", "Nothing tests how far the two crystals would react in time, or whether this interface could be grown. Other faces, endings or oxygen contents can give very different values."], "caution": "Some of these results are doubtful; see the notes after them.", "substrate": {"formula": "Cu2ZnGeTe4", "space_group": "I-4", "lattice_lengths_A": [5.994, 5.994, 11.93], "face": "(001)", "cells_in_the_ending": 2, "outer_planes_before_relaxing": "CuGe, Te₄ at 1.5 Å, Cu₂Zn₂ at 3.0 Å", "on_the_relaxed_bare_face": "each element's outermost atom lies at a depth of 0.0 Å for Ge, 0.2 Å for Te, 0.4 Å for Cu and 1.7 Å for Zn", "hse06_gap_eV": 0.39, "r2scan_rvv10_gap_without_spin_orbit_coupling_eV": 0.04, "spin_orbit_coupling_included": true, "bare_ionisation_energy_eV": 5.48, "bare_electron_affinity_eV": 5.09}, "film": {"formula": "HoTl", "space_group": "Pm-3m", "lattice_lengths_A": [3.731, 3.731, 3.731], "face": "(100)", "cells_in_the_ending": 1, "outer_planes_before_relaxing": "Ho, Tl at 1.9 Å", "on_the_relaxed_bare_face": "each element's outermost atom lies at a depth of 0.0 Å for Ho and 1.6 Å for Tl", "note": "The lattice lengths are the unstrained crystal's, and the bare levels the strained film's.", "bare_work_function_eV": 3.45}, "fit": "5 cells of HoTl(100) on 2 of Cu₂ZnGeTe₄(001), with [02-1] along [110], in 71.9 Å² and 104 atoms; the film is strained by +1.6% and +1.6% in the plane and −2.8% along its normal", "values": {"electron_barrier_eV": -0.06, "hole_barrier_eV": 0.45, "work_of_separation_J_per_m2": 2.76, "shortest_distance_across_A": 2.66, "interface_dipole_eV": -1.58}, "standard_errors": {"electron_barrier_eV": 0.2, "hole_barrier_eV": 0.2, "interface_dipole_eV": 0.2}, "definitions": {"electron_barrier_eV": "The substrate's conduction edge less the Fermi level.", "hole_barrier_eV": "The Fermi level less the substrate's valence edge.", "work_of_separation_J_per_m2": "The energy to part the interface into two relaxed slabs, with the film still strained.", "shortest_distance_across_A": "The shortest distance between an atom of the substrate and one of the film.", "interface_dipole_eV": "How far joining raises the film's levels against the substrate's, from where a common vacuum level puts them.", "standard_errors": "Rough allowances for tied endings, a field in a slab, charge in r²SCAN's bands or a semimetal's gap on the k-mesh. They aren't statistical, and leave out the method's own error."}, "search": ["the learned potential PET-MAD, with D3's dispersion, relaxed 32 placings of 2 pairs of endings, and has a work of separation of 2.78 J/m² for this one", "Cu₂ZnGeTe₄(001) is made neutral by a partly filled outer plane, and ends, before relaxing and in 2 cells of its face, in CuGe, Te₄ at 1.5 Å, Cu₂Zn₂ at 3.0 Å", "HoTl ends, before relaxing and in one cell of its face, in Ho, Tl at 1.9 Å", "the potential has no spin, and was given Y in place of Ho"], "other_endings": [], "bonding": "shortest distance across 2.66 Å (Ho–Cu, the film's atom first); contacts within 1.17 times their covalent radii and 0.7 Å of both atoms' shortest: Ho–Cu 5.6 per nm² at 2.66–3.34 Å, Ho–Ge 5.6 per nm² at 2.72–2.86 Å, Tl–Ge 1.4 per nm² at 2.75 Å, Tl–Cu 1.4 per nm² at 2.92 Å, Ho–Te 15.3 per nm² at 3.00–3.48 Å, Ho–Zn 1.4 per nm² at 3.66 Å", "structure": {"cell_A": [[5.994, 5.994, 0.0], [-5.994, 5.994, 0.0], [0.0, 0.0, 50.4]], "symbols": "Cu Ge Te Te Te Te Cu Zn Cu Zn Te Te Te Te Cu Ge Cu Ge Te Te Te Te Cu Zn Cu Zn Te Te Te Te Cu Ge Cu Ge Te Te Te Te Cu Zn Cu Zn Te Te Te Te Cu Ge Cu Ge Te Te Te Te Cu Zn Cu Zn Te Te Te Te Cu Ge Tl Ho Tl Ho Tl Ho Tl Ho Tl Ho Tl Ho Tl Ho Tl Ho Tl Ho Tl Ho Tl Ho Tl Ho Tl Ho Tl Ho Tl Ho Tl Ho Tl Ho Tl Ho Tl Ho Tl Ho", "substrate_atoms": 64, "positions_from_the_learned_potential_A": [[3.64, 6.53, 8.07], [1.37, 9.97, 6.95], [1.09, 2.09, 7.28], [-1.35, 10.32, 7.26], [1.43, 7.29, 7.06], [-1.07, 3.93, 7.29], [2.97, 3.02, 8.77], [0.06, 0.18, 8.76], [2.91, 8.94, 8.69], [-0.08, 5.89, 8.78], [-1.58, 1.62, 10.36], [1.46, 10.46, 10.24], [-1.52, 7.54, 10.23], [1.53, 4.44, 10.32], [0.0, 3.0, 11.8], [-3.0, 5.99, 11.8], [0.0, 8.99, 11.8], [3.0, 5.99, 11.8], [-1.43, 10.49, 13.31], [1.43, 1.49, 13.31], [-1.43, 4.5, 13.31], [1.43, 7.49, 13.31], [-0.0, 0.0, 14.78], [-3.0, 8.99, 14.78], [0.0, 5.99, 14.78], [-3.0, 3.0, 14.78], [1.49, 4.56, 16.26], [-1.49, 7.43, 16.26], [-4.5, 4.56, 16.26], [4.5, 7.43, 16.26], [3.0, 5.99, 17.77], [-0.0, 8.99, 17.77], [-3.0, 5.99, 17.77], [-0.0, 3.0, 17.77], [-4.43, 7.5, 19.27], [4.43, 4.49, 19.27], [1.56, 7.5, 19.27], [-1.56, 4.49, 19.27], [-3.0, 8.99, 20.75], [-0.0, 0.0, 20.75], [3.0, 8.99, 20.75], [0.0, 5.99, 20.75], [-1.5, 1.56, 22.22], [1.5, 10.42, 22.22], [-1.5, 7.56, 22.22], [1.5, 4.43, 22.22], [0.0, 3.0, 23.73], [-3.0, 5.99, 23.73], [0.0, 8.99, 23.73], [3.0, 5.99, 23.73], [-1.28, 10.65, 25.19], [1.4, 1.51, 25.25], [-1.35, 4.53, 25.31], [1.37, 7.43, 25.23], [0.0, 0.14, 26.94], [-2.87, 9.04, 26.36], [0.01, 6.03, 26.97], [3.1, 8.84, 26.5], [1.68, 4.38, 28.06], [-1.63, 7.64, 28.2], [1.37, 10.23, 28.03], [4.23, 7.38, 28.52], [-3.51, 6.12, 29.34], [-0.91, 5.03, 30.01], [-4.23, 6.2, 43.45], [0.56, 2.61, 41.76], [-4.23, 6.21, 39.94], [0.56, 2.61, 38.05], [-4.23, 6.21, 36.23], [0.7, 2.4, 34.23], [-4.68, 5.99, 32.06], [0.57, 2.55, 30.2], [-0.63, 5.0, 43.45], [-1.83, 7.4, 41.76], [-0.63, 5.01, 39.94], [-1.83, 7.41, 38.05], [-0.64, 5.01, 36.23], [-1.81, 7.45, 34.53], [-0.58, 4.85, 32.77], [-1.97, 7.32, 31.25], [0.57, 8.6, 43.45], [-0.64, 11.0, 41.76], [0.57, 8.61, 39.94], [-0.64, 11.0, 38.05], [0.56, 8.6, 36.23], [-0.74, 10.89, 34.28], [0.46, 8.73, 32.31], [-1.24, 10.46, 29.48], [4.16, 7.4, 43.45], [-3.03, 3.81, 41.76], [4.16, 7.41, 39.94], [-3.03, 3.81, 38.05], [4.16, 7.41, 36.23], [-3.15, 3.93, 34.31], [4.21, 7.26, 32.44], [-3.1, 3.54, 30.61], [2.96, 3.81, 43.45], [1.76, 6.21, 41.76], [2.97, 3.81, 39.94], [1.76, 6.21, 38.05], [2.96, 3.81, 36.23], [1.77, 6.29, 34.3], [2.82, 3.99, 32.22], [1.57, 6.3, 30.37]], "relaxed_positions_A": [[3.64, 6.53, 8.07], [1.37, 9.97, 6.95], [1.09, 2.09, 7.28], [-1.35, 10.32, 7.26], [1.43, 7.29, 7.06], [-1.07, 3.93, 7.29], [2.97, 3.02, 8.77], [0.06, 0.18, 8.76], [2.91, 8.94, 8.69], [-0.08, 5.89, 8.78], [-1.58, 1.62, 10.36], [1.46, 10.46, 10.24], [-1.52, 7.54, 10.23], [1.53, 4.44, 10.32], [0.0, 3.0, 11.8], [-3.0, 5.99, 11.8], [0.0, 8.99, 11.8], [3.0, 5.99, 11.8], [-1.43, 10.49, 13.31], [1.43, 1.49, 13.31], [-1.43, 4.5, 13.31], [1.43, 7.49, 13.31], [0.0, 0.0, 14.78], [-3.0, 8.99, 14.78], [0.0, 5.99, 14.78], [-3.0, 3.0, 14.78], [1.49, 4.56, 16.26], [-1.49, 7.43, 16.26], [-4.5, 4.56, 16.26], [4.5, 7.43, 16.26], [3.0, 5.99, 17.77], [0.0, 8.99, 17.77], [-3.0, 5.99, 17.77], [0.0, 3.0, 17.77], [-4.43, 7.5, 19.27], [4.43, 4.49, 19.27], [1.56, 7.5, 19.27], [-1.56, 4.49, 19.27], [-3.0, 8.99, 20.75], [0.0, 0.0, 20.75], [3.0, 8.99, 20.75], [0.0, 5.99, 20.75], [-1.5, 1.56, 22.22], [1.5, 10.42, 22.22], [-1.5, 7.56, 22.22], [1.5, 4.43, 22.22], [0.0, 3.0, 23.73], [-3.0, 5.99, 23.73], [0.0, 8.99, 23.73], [3.0, 5.99, 23.73], [-1.33, 10.59, 25.2], [1.37, 1.49, 25.26], [-1.36, 4.51, 25.31], [1.39, 7.45, 25.24], [-0.07, 0.1, 26.9], [-2.91, 9.0, 26.45], [0.03, 6.02, 26.88], [3.07, 8.87, 26.59], [1.61, 4.37, 28.11], [-1.55, 7.6, 28.19], [1.38, 10.31, 28.09], [4.24, 7.38, 28.57], [-3.37, 6.08, 29.46], [-0.91, 5.0, 30.11], [-4.26, 6.2, 43.4], [0.53, 2.6, 41.72], [-4.26, 6.2, 39.89], [0.53, 2.6, 38.0], [-4.26, 6.2, 36.19], [0.67, 2.46, 34.2], [-4.52, 6.06, 32.14], [0.55, 2.56, 30.31], [-0.66, 5.0, 43.4], [-1.86, 7.4, 41.72], [-0.66, 5.0, 39.89], [-1.86, 7.4, 38.0], [-0.67, 5.0, 36.19], [-1.91, 7.47, 34.46], [-0.63, 4.91, 32.84], [-1.86, 7.38, 31.22], [0.54, 8.59, 43.4], [-0.67, 10.99, 41.72], [0.54, 8.6, 39.89], [-0.67, 10.99, 38.0], [0.53, 8.6, 36.19], [-0.7, 10.93, 34.23], [0.5, 8.74, 32.38], [-1.31, 10.42, 29.42], [4.13, 7.4, 43.4], [-3.06, 3.8, 41.72], [4.13, 7.4, 39.89], [-3.06, 3.8, 38.0], [4.13, 7.4, 36.19], [-3.14, 3.89, 34.33], [4.23, 7.33, 32.47], [-3.12, 3.52, 30.65], [2.93, 3.8, 43.4], [1.73, 6.2, 41.72], [2.94, 3.8, 39.89], [1.73, 6.2, 38.0], [2.93, 3.8, 36.19], [1.76, 6.3, 34.26], [2.91, 3.96, 32.28], [1.62, 6.2, 30.53]], "largest_force_eV_per_A": 0.057}, "notes_on_the_results": {"known_limit": "Against measurements of liquid metals on crystals with a gap, this method's works of separation did worse than predicting no change. They are those of ideal, clean faces, and can be many times the measured ones, above all on diamond, SiC and nitrides. Where our DFT code holds a lanthanide's 4f shell in the core, it uses pslibrary's PAW files with an added f projector. That projector was set by agreement with VASP, so a repeat in VASP isn't wholly independent. Our DFT code often warns that a k-mesh, which is shifted off Γ, lacks the crystal's symmetry. For 107 bulk crystals with that warning, the HSE06 gaps were within 0.1 eV of VASP's. Its effect on the slabs is untested. ", "warnings": ["Cu₂ZnGeTe₄'s bare levels, and so the dipole, are those of its partly filled plane, and may be far from a real surface's. So may the line-up, where the crystals hardly bond.", "The Fermi level has reached r²SCAN's own conduction band, whose carriers hold it back, so the barriers are less sure. The edges are read just behind the relaxed atoms.", "A negative barrier's size isn't reliable, since the edges were corrected after the charge had settled, and the k-mesh misses the band's extremum. It means that there is little or no barrier, and that the other is about the gap.", "The joined cell has rearranged, moving an atom of Ge in Cu₂ZnGeTe₄ by 2.2 Å and an atom of Ho in HoTl by 1.6 Å, and another search could end elsewhere.", "Alone, the slab of Cu₂ZnGeTe₄ has rearranged, moving an atom of Cu by 1.8 Å. Its bare levels are that slab's, and the work is measured against it."]}, "run_times": ["structure search with the learned potential PET-MAD and D3 (104 atoms): 226 s on 16 vCPUs (AMD EPYC).", "r²SCAN+rVV10 potentials and edges of a bulk crystal in our DFT code (8 atoms): 10 s on 16 vCPUs (AMD EPYC).", "HSE06 band edges of a bulk crystal in our DFT code (8 atoms): 16 s on 16 vCPUs (AMD EPYC).", "r²SCAN+rVV10 relaxation of a slab in our DFT code, 2 runs (64 to 104 atoms): 103 to 241 s each on 16 vCPUs (AMD EPYC).", "r²SCAN+rVV10 single point of a slab in our DFT code, 2 runs (64 to 104 atoms): 124 to 294 s each on 16 vCPUs (AMD EPYC).", "r²SCAN+rVV10 relaxation of a slab in our DFT code (40 atoms): 175 s on 16 vCPUs (AMD EPYC).", "r²SCAN+rVV10 single point of a slab in our DFT code (40 atoms): 159 s on 16 vCPUs (AMD EPYC)."]}